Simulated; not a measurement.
{"title": "Diffusion of Ag through Ti₅Si₃, as an interstitial", "series": ["Ag in silicides, between the sites", "Guests in Ti₅Si₃, between the sites"], "method": "Plane-wave PAW DFT in our DFT code, in a neutral periodic cell of the ideal crystal, of fixed size, at 0 K, with no zero-point energy or spin–orbit coupling. The learned potential PET-OMat-S 1.0 proposed starting structures, and gives none of the values. r²SCAN relaxed them with quicker settings: a 2×2×2 k-mesh, a smearing of 0.2 eV, coarser grids, larger cores for a host's late metals, and plane waves that fade out around 390 eV. r²SCAN's energies are single points at those structures, on a 5×5×5 mesh (interpolated from a coarser one) with that cutoff at 450 eV and a search for lower electronic and magnetic states, and are extrapolated from a smearing of 0.1 eV to none. PBEsol, RPBE and optB86b-vdW gave single points on the coarse mesh, with spin only where r²SCAN has moments and with those structures stretched to each one's own lattice, and take r²SCAN's correction for the mesh.", "search": "The potential found 12 forms and tried 34 paths between them. r²SCAN then made 13 relaxations, screened the saddles that could matter by single points, and made 7 climbing-image elastic bands, from bent starts. No saddle's vibrations were calculated. The search lets the guest push out a host atom that stays near, but adds no other defect to the ideal crystal. This is diffusion through the perfect lattice, while in a real film grain boundaries are often much faster.", "definitions": "The migration barrier is the highest saddle of the lowest path found on which the guest can travel without end, over the defect's lowest form. The highest saddle over the guest's own element is the solution energy plus the barrier. The guest comes from face-centred cubic Ag. A relaxation volume is by how much the defect would swell the crystal at a fixed shape (which the bulk modulus also assumes), and directions are on the conventional cell's three axes.", "known_errors": "Interstitials' barriers in compounds haven't been checked against measurements. In tests, a final mesh 1.6 times as dense moved 9 barriers by 0.01 eV on average (0.4% of their size, and 0.03 eV at most), and 21 vacancies' formation energies by 0.03 eV on average (1.4% of their size, and 0.13 eV at most). Cells of twice the size moved 14 barriers by 0.09 eV on average (3.0% of their size, and 0.39 eV at most), and 12 vacancies' formation energies by 0.07 eV on average (2.3% of their size, and 0.29 eV at most). VASP in our DFT code's place moved 7 barriers by 0.01 eV on average (0.3% of their size, and 0.02 eV at most), and 4 vacancies' formation energies by 0.01 eV on average (0.3% of their size, and 0.02 eV at most). The search can miss a lower path or form. Of 53 routes that a test searched again, twice as hard and with other potentials, 4 ended with a saddle or a resting form over 0.1 eV lower, and 2 with one that much higher, by up to 23% of the barrier. ", "host": {"name": "Ti₅Si₃", "structure": "Mn₅Si₃ type", "space_group": "P6_3/mcm (193)", "r²SCAN lattice constants, Å": [7.444, 7.444, 5.113], "r²SCAN bulk modulus, GPa": 148, "supercell": "144 sites, at least 12.89 Å from their images", "formation energy, eV per atom": {"r²SCAN": -0.81, "PBEsol": -0.84, "RPBE": -0.75, "optB86b-vdW": -0.78}, "r²SCAN chemical potentials, in eV from the pure elements'": {"Ti-rich": {"Ti": 0.0, "Si": -2.17}, "Si-rich": {"Ti": -1.3, "Si": 0.0}}}, "values": {"migration barrier, eV": {"r²SCAN": 0.17, "PBEsol": 0.29, "RPBE": 0.38, "optB86b-vdW": 0.31}, "solution energy, eV": {"r²SCAN": 2.58, "PBEsol": 2.26, "RPBE": 2.36, "optB86b-vdW": 2.22}, "highest saddle over the guest's own element, eV": {"r²SCAN": 2.75, "PBEsol": 2.55, "RPBE": 2.74, "optB86b-vdW": 2.53}, "directions": "That barrier is for travel along [0 0 1] or any equivalent.", "migration barrier in all three dimensions, eV": {"r²SCAN": 3.25, "PBEsol": 3.32, "RPBE": 3.16, "optB86b-vdW": 3.33}, "with the guest never resting on a host atom's site": {"lowest such form over the lowest of all, eV": {"r²SCAN": 0.08, "PBEsol": 0.2, "RPBE": 0.22, "optB86b-vdW": 0.19}, "migration barrier from that form, eV": {"r²SCAN": 0.09, "PBEsol": 0.09, "RPBE": 0.15, "optB86b-vdW": 0.11}}, "agreement": "r²SCAN, PBEsol, RPBE and optB86b-vdW put the migration barrier from 0.17 to 0.38 eV, a spread of 124% of r²SCAN's value."}, "rates": {"about": "Each is log₁₀ of a rate in s⁻¹, as ν exp(−E/kT) with that functional's energy. ν is 1 THz, the frequency in a sine-shaped well of the limiting hop's r²SCAN height, length and mass. That leaves out the entropy and the number of equivalent hops, which can add two or more decades, and an error of 0.1 eV is 0.75 decades at 400 °C. Where the barrier is under a few kT, this law doesn't hold.", "one interstitial's passages over the highest saddle": {"100 °C": {"r²SCAN": 9.7, "PBEsol": 8.2, "RPBE": 6.9, "optB86b-vdW": 7.9}, "400 °C": {"r²SCAN": 10.7, "PBEsol": 9.9, "RPBE": 9.2, "optB86b-vdW": 9.7}, "800 °C": {"r²SCAN": 11.2, "PBEsol": 10.7, "RPBE": 10.2, "optB86b-vdW": 10.6}}}, "the lowest form, in r²SCAN": {"form": "The guest is on a site of Si, 0.11 Å from its centre. An atom of Si (3.0 Å from the guest) lies off the sites, 2.41 Å from an atom of Ti.", "guest's nearest atoms' distances, Å": {"Ti": [2.68, 2.68, 2.7, 2.7, 2.72, 2.72, 2.79, 2.88, 2.91], "Si": [2.95, 2.96, 3.12]}, "guest's moment, μB": 0.0, "relaxation volume, Å³": 18.6, "atoms around the guest (x y z from it, Å)": "Ti 1.96 -1.81 0.24; Ti 1.96 1.81 0.24; Ti -0.92 -2.23 -1.23; Ti -0.92 2.23 -1.23; Ti -0.87 2.17 1.39; Ti -0.87 -2.18 1.39; Ti -2.78 0.00 0.10; Ti 0.90 0.00 -2.73; Ti 1.01 0.00 2.72; Si -1.70 0.00 -2.41; Si 2.72 0.00 -1.16; Si -1.67 0.00 2.64"}, "the highest saddle, in r²SCAN": {"on a hop in which": "the guest moves 2.04 Å", "guest's nearest atoms' distances, Å": {"Ti": [2.32, 2.32, 2.32], "Si": [2.89, 2.89, 2.89]}, "guest's moment, μB": 0.0, "relaxation volume, Å³": 20.2, "atoms around the guest (x y z from it, Å)": "Ti 2.32 0.00 0.00; Ti -1.16 2.01 0.00; Ti -1.16 -2.01 0.00; Si 1.45 2.50 0.00; Si -2.89 0.00 0.00; Si 1.45 -2.51 0.00; Ti 0.93 1.62 2.54; Ti 0.93 -1.62 2.54; Ti -1.87 0.00 2.54; Ti 0.93 1.62 -2.54; Ti 0.93 -1.62 -2.54; Ti -1.87 0.00 -2.54"}, "path": {"about": "Energies here are r²SCAN's with the quicker settings, over form A, which is the lowest with the final ones. These hops can be repeated without end, and each round advances the guest by 2.56 Å along [0 0 1] on average.", "forms": {"A": {"energy, eV": 0.0, "form": "The guest is on a site of Si, 0.11 Å from its centre. An atom of Si (3.0 Å from the guest) lies off the sites, 2.41 Å from an atom of Ti."}, "B": {"energy, eV": 0.1, "form": "The guest lies off the sites, 2.01 Å from the nearest."}, "C": {"energy, eV": 0.12, "form": "The guest lies off the sites, 2.02 Å from the nearest."}}, "hops": [{"from": "B", "to": "C", "in which": "the guest moves 0.6 Å", "top, eV": 0.13}, {"from": "C", "to": "B", "in which": "the guest moves 2.04 Å", "top, eV": 0.19}]}, "run_times": ["r²SCAN relaxation of the perfect supercell, in our DFT code (144 atoms): 132 s on 16 vCPUs (AMD EPYC).", "r²SCAN single points at the full cutoff, on the fine mesh with a search for lower electronic states, and on the coarse mesh, in our DFT code, 6 runs (144 to 145 atoms): 1,451 to 4,474 s each on 32 vCPUs (AMD EPYC, Intel Xeon).", "single points in PBEsol, RPBE, optB86b-vdW, in our DFT code, 2 runs (144 to 145 atoms): 262 to 4,130 s each on 8 vCPUs (AMD EPYC, Intel Xeon).", "relaxations of a reference crystal or molecule in each functional, in our DFT code, 8 runs (1 to 16 atoms): 6 to 35 s each on 8 vCPUs (AMD EPYC, Intel Xeon).", "a search for forms and paths with the learned potential PET-OMat-S 1.0, which only proposes structures (145 atoms): 1,194 s on 8 vCPUs (AMD EPYC).", "a stretch of the search for the lowest path, which is many r²SCAN relaxations and elastic bands, in our DFT code, 3 runs (145 atoms): 1,575 to 2,845 s each on 16 vCPUs (AMD EPYC)."]}